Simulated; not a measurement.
{"property": "how strain changes a point defect's energies", "host": "monoclinic ZrO2", "formula": "ZrO2", "defect": "a vacancy of O paired with a vacancy of O", "symbol": "v_O–v_O", "method": "Plane-wave PAW DFT, in a supercell of 144 sites with one k-point away from Γ, Gaussian smearing of 0.01 eV and no symmetry, at 0 K and without vibrations, dispersion or spin–orbit coupling. Each charge starts from its own lowest site, structure and spin, which a search of many sites, rebonded shapes and random moves had found in r²SCAN and HSE06, without strain and with an older build. HSE06 relaxed the atoms to 0.005 eV/Å without strain, and to 0.01 at each strain of the series. DD-r²SCAN and r²SCAN each moved the atoms again, without strain. Each method has its own lattice and elastic constants, and its cutoff's middle is 510 eV in HSE06, 570 eV in DD-r²SCAN and 570 eV in r²SCAN. DD-r²SCAN is a dielectric-dependent global hybrid on r²SCAN, whose 20.6% of exact exchange is the inverse of r²SCAN's optical permittivity. Each relaxed cell was searched for lower electronic states, with an open shell's net spin held. A strained one starts from the unstrained structure and magnetic order, so another form may come lower under strain. Dipoles come from the stress less the perfect supercell's, averaged over the defect's own symmetry. Charged formation energies have Kumagai and Oba's correction, with r²SCAN's static permittivity and its slope in the strain. Their dipoles take the band edge's own slope, in place of the program's estimated offset.", "known_error": "Against measurements, and as a share of their mean size, HSE06 missed the volumes of 12 dopants in Si, Ge, GaAs and diamond by 20% on average, the pressure shifts of 16 levels in Si, Ge, GaAs and InP by 19%, and the traceless dipoles of 6 defects in Si and diamond by 26%, with every clear sign right. Most of those levels' shifts are largely the band's own. No other host was checked, and so no oxide or nitride.", "definitions": "Strain and stress are positive in tension. The conventional cell's a lies along x and its b in the plane of x and y, and tensors are listed as xx, yy, zz, yz, xz and xy. The elastic dipole is minus the formation energy's slope in the strain, with the atoms' chemical potentials fixed. The relaxation volume is that energy's slope in the pressure, where 1 Å³ is 6.24 meV/GPa. It's the crystal's change of volume at a fixed number of sites. An atom's listed neighbours are only its nearest, and may leave out bonds that are over about a tenth longer. So these volumes and the series leave out the new site that a vacancy's atom may take elsewhere, which its formation volume and enthalpy would include. A charged defect's values depend on where its electrons go, and have the Fermi level tied to the valence band's top unless they name the conduction band. Where a strain splits either edge, dipoles and slopes take its mean, while the series takes the highest valence state and the lowest conduction one. Under biaxial strain the crystal is a film on the named plane with a free face, and under uniaxial stress a bar along the named direction with free sides, both by linear elasticity. The values hold only for the printed form and its copies under the host's symmetry. Any form on an unlike site or along an unlike bond wasn't strained, though it can lie close in energy and have slopes of the other sign.", "notes": ["By the search it can also take the charge -2, +2, +3 and +4, at which it wasn't strained.", "All the methods share a supercell and k-point that needn't have the host's symmetry. Where an unpaired electron has nearly equal orbitals to choose from, that can pick one or turn the dipole."], "host_crystal": {"space_group": "P2_1/c", "a_b_c_Å": {"HSE06": [5.15, 5.197, 5.323], "DD-r²SCAN": [5.135, 5.199, 5.305], "r²SCAN": [5.153, 5.225, 5.33]}, "β_in_HSE06_degrees": 99.6, "volume_per_atom_Å3": {"HSE06": 11.71, "DD-r²SCAN": 11.65, "r²SCAN": 11.8}, "bulk_modulus_GPa": {"HSE06": 203, "DD-r²SCAN": 185, "r²SCAN": 176}, "elastic_constants_in_HSE06_GPa": {"C11": 344, "C12": 177, "C13": 107, "C15": 45, "C22": 393, "C23": 170, "C25": -6, "C33": 293, "C35": 1, "C44": 87, "C46": -10, "C55": 92, "C66": 130}, "band_gap_eV": {"HSE06": 5.3, "DD-r²SCAN": 6.02, "r²SCAN": 4.15}, "gap_under_pressure_meV_per_GPa": {"HSE06": -3.6, "DD-r²SCAN": 1.9, "r²SCAN": 0.8}, "dipole_to_add_per_unit_charge_for_the_conduction_band_in_HSE06_eV": [0.1, 3.7, -3.5, 0.0, -2.1, 0.0]}, "states": [{"charge": 1, "net_spin_μB": 1, "structure_in_HSE06": {"point_group_within_0.04_Å": "1", "in_words": "A site of O, which in the perfect crystal has 4 neighbours at a mean 2.21 Å, is empty, with 4 Zr at 2.15 to 2.29 Å from its middle. A site of O, which in the perfect crystal has 3 neighbours at a mean 2.08 Å, is empty, with 3 Zr at 2.15 to 2.22 Å from its middle. The largest moments, in μB, are 0.27 on Zr, 0.24 on Zr and 0.20 on Zr.", "nearest_atoms_Å": ["Zr 0.27 -2.58 -1.06", "Zr 0.33 2.68 -1.10", "Zr -2.73 -0.03 -0.65", "Zr 2.49 0.00 -0.65", "Zr -0.18 0.42 1.64", "Zr 2.09 -2.16 1.99"]}, "elastic_dipole_eV": {"HSE06": [-4.0, -1.9, -1.5, 1.6, 1.0, 1.1], "DD-r²SCAN": [-4.5, -1.9, -2.5, 1.5, 1.1, 1.0], "r²SCAN": [-4.0, -1.6, -2.3, 1.6, 1.1, 1.0]}, "relaxation_volume_Å3": {"HSE06": -2.2, "DD-r²SCAN": -3.2, "r²SCAN": -3.1}, "relaxation_volume_with_the_Fermi_level_at_the_conduction_band_Å3": {"HSE06": -2.7, "DD-r²SCAN": -2.9, "r²SCAN": -2.9}, "slopes_of_the_formation_energy": {"meV_per_%_of_biaxial_strain": {"(0 0 1)": {"HSE06": 48, "DD-r²SCAN": 43, "r²SCAN": 36}}, "meV_per_%_of_strain_under_uniaxial_stress": {"[1 0 0]": {"HSE06": 35, "DD-r²SCAN": 42, "r²SCAN": 38}}}}, {"charge": 0, "net_spin_μB": 0, "structure_in_HSE06": {"point_group_within_0.1_Å": "-1", "in_words": "A site of O, which in the perfect crystal has 4 neighbours at a mean 2.21 Å, is empty, with 4 Zr at 2.16 to 2.31 Å from its middle. A second has the same distances.", "nearest_atoms_Å": ["Zr 0.88 2.83 1.54", "Zr -0.89 -2.83 -1.54", "Zr 1.35 -0.25 -1.12", "Zr -1.36 0.24 1.12", "Zr -0.92 2.37 -1.51", "Zr 0.91 -2.37 1.51"]}, "elastic_dipole_eV": {"HSE06": [0.2, -0.1, -2.7, 2.2, 0.2, -0.6], "DD-r²SCAN": [0.2, -0.1, -3.2, 2.0, 0.3, -0.4], "r²SCAN": [0.3, 0.3, -3.3, 2.0, 0.5, -0.4]}, "relaxation_volume_Å3": {"HSE06": -1.0, "DD-r²SCAN": -1.6, "r²SCAN": -1.7}, "slopes_of_the_formation_energy": {"meV_per_%_of_biaxial_strain": {"(0 0 1)": {"HSE06": -26, "DD-r²SCAN": -32, "r²SCAN": -37}}, "meV_per_%_of_strain_under_uniaxial_stress": {"[1 0 0]": {"HSE06": -4, "DD-r²SCAN": -1, "r²SCAN": -1}}}}, {"charge": -1, "net_spin_μB": 1, "structure_in_HSE06": {"point_group_within_0.04_Å": "-1", "in_words": "A site of O, which in the perfect crystal has 4 neighbours at a mean 2.21 Å, is empty, with 4 Zr at 2.06 to 2.28 Å from its middle. A second has the same distances. The largest moments, in μB, are 0.29 on Zr and 0.29 on Zr.", "nearest_atoms_Å": ["Zr 0.85 0.19 1.44", "Zr -0.86 -0.19 -1.45", "Zr 1.33 2.33 -1.09", "Zr -1.34 -2.33 1.08", "Zr 1.35 -2.81 -1.11", "Zr -1.36 2.81 1.11"]}, "elastic_dipole_eV": {"HSE06": [3.0, -2.9, -5.8, 2.2, -1.4, -1.9], "DD-r²SCAN": [3.9, -3.3, -4.3, 2.1, -1.8, -1.8], "r²SCAN": [3.6, -2.8, -4.3, 2.1, -1.4, -1.9]}, "relaxation_volume_Å3": {"HSE06": -1.3, "DD-r²SCAN": -0.2, "r²SCAN": -0.4}, "relaxation_volume_with_the_Fermi_level_at_the_conduction_band_Å3": {"HSE06": -0.7, "DD-r²SCAN": -0.6, "r²SCAN": -0.6}, "slopes_of_the_formation_energy": {"meV_per_%_of_biaxial_strain": {"(0 0 1)": {"HSE06": -62, "DD-r²SCAN": -56, "r²SCAN": -56}}, "meV_per_%_of_strain_under_uniaxial_stress": {"[1 0 0]": {"HSE06": -57, "DD-r²SCAN": -64, "r²SCAN": -58}}}}], "levels": [{"transition": "(+1/0)", "notes": ["These charges' lowest forms are different centres, on unlike sites, along unlike axes or with their parts exchanged. So this level and its shifts hold only if the defect can move from one to the other."], "above_the_valence_band_eV": {"HSE06": 4.09, "DD-r²SCAN": 4.55, "r²SCAN": 3.36}, "growth_of_its_distance_from_the_valence_band_meV_per_GPa": {"HSE06": 7, "DD-r²SCAN": 10, "r²SCAN": 9}, "growth_of_its_distance_from_the_conduction_band_meV_per_GPa": {"HSE06": -11, "DD-r²SCAN": -8, "r²SCAN": -8}}, {"transition": "(0/-1)", "notes": ["These charges' lowest forms are different centres, on unlike sites, along unlike axes or with their parts exchanged. So this level and its shifts hold only if the defect can move from one to the other."], "above_the_valence_band_eV": {"HSE06": 4.76, "DD-r²SCAN": 5.14, "r²SCAN": 3.93}, "growth_of_its_distance_from_the_valence_band_meV_per_GPa": {"HSE06": -2, "DD-r²SCAN": 8, "r²SCAN": 8}, "growth_of_its_distance_from_the_conduction_band_meV_per_GPa": {"HSE06": -2, "DD-r²SCAN": -6, "r²SCAN": -7}}], "agreement_of_the_methods": "Each of the defect's volumes and slopes has 3 methods. Of the 14 that aren't close to zero, they differ on the sign of 1 (the shift of (0/-1) from the valence band), and their range is a median 28% of the largest size. They differ on the order of the charges' volumes.", "series_in_HSE06": {"hydrostatic_pressure": {"volume_change_%": [-1.5, 0.0, 1.5], "pressure_GPa": [2.91, 0.0, -3.05], "band_gap_eV": [5.294, 5.296, 5.311], "charge_+1": {"change_in_formation_energy_meV": [-54, 0, 28], "the_same_at_the_conduction_band_meV": [-56, 0, 42], "mean_distance_from_an_empty_site_of_O_to_its_neighbours_Å": [2.181, 2.196, 2.212]}, "charge_0": {"change_in_formation_energy_meV": [-30, 0, 9], "mean_distance_from_an_empty_site_of_O_to_its_neighbours_Å": [2.201, 2.22, 2.239]}, "charge_-1": {"change_in_formation_energy_meV": [-21, 0, 24], "mean_distance_from_an_empty_site_of_O_to_its_neighbours_Å": [2.145, 2.163, 2.18]}, "(+1/0)_between_different_centres_above_the_valence_band_eV": [4.114, 4.091, 4.072], "(0/-1)_between_different_centres_above_the_valence_band_eV": [4.769, 4.76, 4.775]}, "biaxial_strain_on_(0 0 1)": {"strain_%": [-2.0, -1.0, 0.0, 1.0, 2.0], "stress_GPa": [-8.19, -4.09, 0.0, 3.97, 7.74], "volume_change_per_unit_strain": 1.05, "band_gap_eV": [5.553, 5.396, 5.296, 5.226, 5.17], "rise_of_the_valence_top_beyond_its_mean_slope_meV": [-42, -12, 0, -10, -36], "charge_+1": {"change_in_formation_energy_meV": [-190, -73, 0, 26, 10], "the_same_at_the_conduction_band_meV": [67, 27, 0, -44, -116], "mean_distance_from_an_empty_site_of_O_to_its_neighbours_Å": [2.171, 2.183, 2.196, 2.209, 2.223]}, "charge_0": {"change_in_formation_energy_meV": [-28, 8, 0, -41, -110], "mean_distance_from_an_empty_site_of_O_to_its_neighbours_Å": [2.202, 2.21, 2.22, 2.231, 2.241]}, "charge_-1": {"change_in_formation_energy_meV": [114, 61, 0, -65, -137], "mean_distance_from_an_empty_site_of_O_to_its_neighbours_Å": [2.144, 2.153, 2.163, 2.173, 2.183]}, "(+1/0)_between_different_centres_above_the_valence_band_eV": [4.252, 4.172, 4.091, 4.024, 3.97], "(0/-1)_between_different_centres_above_the_valence_band_eV": [4.902, 4.813, 4.76, 4.735, 4.733]}, "uniaxial_stress_along_[1 0 0]": {"strain_%": [-1.0, 0.0, 1.0], "stress_GPa": [-2.3, 0.0, 2.43], "volume_change_per_unit_strain": 0.47, "band_gap_eV": [5.296, 5.296, 5.285], "charge_+1": {"change_in_formation_energy_meV": [-39, 0, 29], "the_same_at_the_conduction_band_meV": [-39, 0, 18], "mean_distance_from_an_empty_site_of_O_to_its_neighbours_Å": [2.192, 2.196, 2.2]}, "charge_0": {"change_in_formation_energy_meV": [0, 0, -9], "mean_distance_from_an_empty_site_of_O_to_its_neighbours_Å": [2.215, 2.22, 2.225]}, "charge_-1": {"change_in_formation_energy_meV": [54, 0, -59], "mean_distance_from_an_empty_site_of_O_to_its_neighbours_Å": [2.159, 2.163, 2.167]}, "(+1/0)_between_different_centres_above_the_valence_band_eV": [4.13, 4.091, 4.053], "(0/-1)_between_different_centres_above_the_valence_band_eV": [4.813, 4.76, 4.709]}}, "run_times": ["HSE06 relaxation and search for lower states of the perfect supercell, in the DFT code (144 atoms): 37 s on one H200.", "HSE06 relaxation and search for lower states, in the DFT code, 3 runs (142 atoms): 33 to 37 s each on one H200.", "HSE06 relaxations and searches for lower states under strain of the perfect supercell, in the DFT code, 2 runs (144 atoms): 54 to 107 s each on one H100.", "HSE06 relaxations and searches for lower states under strain of the perfect supercell, in the DFT code (144 atoms): 51 s on one H200.", "HSE06 relaxations and searches for lower states under strain, in the DFT code, 2 runs (142 atoms): 198 to 202 s each on one H200.", "HSE06 relaxations and searches for lower states under strain, in the DFT code (142 atoms): 237 s on one H100.", "DD-r²SCAN relaxation and search for lower states of the perfect supercell, in the DFT code (144 atoms): 49 s on one H200.", "DD-r²SCAN relaxation and search for lower states, in the DFT code, 3 runs (142 atoms): 49 to 62 s each on one H200.", "r²SCAN relaxation and search for lower states of the perfect supercell, in the DFT code (144 atoms): 147 s on 8 vCPUs (AMD EPYC).", "r²SCAN relaxation and search for lower states, in the DFT code, 3 runs (142 atoms): 417 to 477 s each on 8 vCPUs (AMD EPYC)."]}